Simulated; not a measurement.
{"formula": "GdY3O6", "space_group": "C2", "property": "band gap", "method": {"name": "HSE06, without phonons or spin–orbit coupling", "program": "dft"}, "notes": ["The least direct gap is taken within one spin.", "HSE06's band edges were sought on its k-mesh, at points where the ground state's bands lie at or near their edges, and where its own levels pointed to a narrower gap. So a place that symmetry doesn't fix is usually taken from those bands, and is only rough.", "HSE06 with spin–orbit coupling isn't set up here for magnets.", "Coordinates of k are in the reciprocal axes of the conventional cell.", "The remaining notes are on the crystal's structure and ground state.", "r²SCAN can choose the wrong magnetic order, or give one to a crystal that really has none."], "caution": "The crystal's structure or ground state is in some doubt; see the notes after the results.", "structure": {"cell": {"a": 15.073, "b": 10.658, "c": 10.653, "beta": 134.97}, "sites": [["Gd", "2a", 0, 0, 0], ["Gd", "2a", 0, 0.4985, 0], ["Gd", "4c", 0.0322, 0.7174, 0.7814], ["Y", "2b", 0, 0.4344, 0.5], ["Y", "2b", 0, 0.9358, 0.5], ["Y", "4c", 0.0329, 0.2174, 0.2837], ["Y", "4c", 0.2478, 0.2166, 0.7483], ["Y", "4c", 0.2498, 0.218, 0.2498], ["Y", "4c", 0.2496, 0.4673, 0.9665], ["Y", "4c", 0.2496, 0.9673, 0.5318], ["O", "4c", 0.1084, 0.0876, 0.5098], ["O", "4c", 0.1103, 0.3457, 0.2104], ["O", "4c", 0.1109, 0.5866, 0.707], ["O", "4c", 0.1127, 0.8467, 0.0149], ["O", "4c", 0.1189, 0.3163, 0.7594], ["O", "4c", 0.1211, 0.1202, 0.9787], ["O", "4c", 0.121, 0.8177, 0.4821], ["O", "4c", 0.1232, 0.6188, 0.264], ["O", "4c", 0.1518, 0.3579, 0.5221], ["O", "4c", 0.1528, 0.0782, 0.2837], ["O", "4c", 0.1523, 0.8598, 0.7815], ["O", "4c", 0.1534, 0.5764, 0.0231]], "relaxed_in": "r²SCAN", "starting_structure": "a guess, made by putting other elements into another crystal's structure, and relaxing or resizing it with learned potentials"}, "values": {"band_gap_eV": 5.48, "gap_type": "indirect", "valence_top_at": "near k = (0, 0.42, 0)", "conduction_bottom_at": "Γ", "least_direct_gap_eV": 5.52, "least_direct_gap_at": "Γ", "band_gap_with_spin_orbit_eV": null}, "ground_state": {"method": "r²SCAN", "program": "dft", "energy_above_hull_meV_per_atom": 1, "band_gap_eV": 4.38, "magnetic_order": "ferrimagnetic", "kind_of_order_is_decided_in_this_method": false}, "notes_on_the_results": {"notes": ["At their nearest, the two edges' k-points lie 0.25 Å⁻¹ apart.", "Both edges belong to the spin of the negative moments.", "The remaining notes are on the crystal's structure and ground state.", "The magnetic order is undecided, since the lowest states are too close to rank with confidence. Its opposed Gd moments are equal, as in an antiferromagnet, and it counts as ferrimagnetic only because no symmetry relates their sites."], "on_the_method": {"known_error": "In our tests on crystals other than halides to which it gave 4 to 6 eV, HSE06 missed 14 measured band gaps by 0.4 eV on average, nearly always too narrow, and 28 edges of absorption by as much, either way."}}, "run_times": {"this_property": ["HSE06 single point with band energies (40 atoms, 2×2×2 k-mesh, bands at 2 k-points, spin-polarised): 3.1 min on 16 vCPUs (Intel Xeon)."]}}